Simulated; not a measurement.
{"film": "amorphous Ga–Zn oxide (Ga:Zn = 5:1)", "defect": "one added O", "series": "Added O atoms in amorphous Ga–Zn oxide (Ga:Zn = 5:1), from site to site", "method": "Plane-wave PAW DFT in our DFT code, at the one k-point (¼, ¼, ¼) and at the film's own fixed lattice. r²SCAN found the structures, with the middle of a smooth cutoff at 330 eV in the searches and then at 540 eV. HSE06, DD-PBE0 and HISS are single points at those structures, at 510 eV. DD-PBE0 has 1/ε∞ = 0.309 of exact exchange, by the film's calculated ε∞, and HISS is a double range-separated hybrid. An even number of electrons was relaxed without spin, and then tested for a lower magnetic state in r²SCAN, but in the hybrids only at a peroxide's saddles with a narrow gap. \"HSE06, relaxed\" is no single point, but has each structure converged again in HSE06. At each charge DFT relaxed starting structures about the site. Where a first round of those gave a form of the wanted sort, with an even number of electrons, a learned potential proposed more. The lowest form of that sort was taken, which needn't be the lowest in the cell. Where hops were searched, it then settled, step by step, into any lower minimum that it reaches with its charge kept, either over less than 0.2 eV or, if that minimum is no hop away, by a way no higher than its lowest hop. The film wasn't annealed about it. At −2 the added O is an oxide ion like the rest, and is taken to be the one that is left over when all O are matched to the perfect film's sites by the least movement. At 0 two O are bonded, as a peroxide. The first starts lay within about 3.5 Å of the chosen O, and were followed wherever they relaxed to. The charge −1, which has one hole within 4.2 Å of the added O, was searched from their forms. A single hole counts as trapped if two atoms have at least 0.45 of its spin in r²SCAN, by Hirshfeld's moments. r²SCAN tends to spread a hole, and to distort the film too little about it. It may find none where a hybrid would, and the hybrids' single points may bind one too weakly. That, or a missed form, would make the correlation energy U too low. So a hole was also relaxed in HSE06 directly, with the metals pushed back from one O near the defect, and the spin set there. It began from r²SCAN's lowest minimum, or from the form with no hole, and r²SCAN's starts may include its result. In \"HSE06, relaxed\", levels and comparisons between sites take the lower of the two forms, unless that hole went over 4.2 Å away. Where it's over 0.1 eV the lower, those comparisons leave out the other methods' values that involve this charge, as a film's means always do. They leave out those values in every method where HSE06's hole didn't stay at the defect, and r²SCAN's lies over 0.2 eV above one that spread or went elsewhere. A hop moves the defect by over 1.5 Å, or changes which anions are bonded to each other. It keeps its charge all the way, and in r²SCAN has a barrier back of at least 0.15 eV. Ways on which the charge leaves for a band weren't aimed at, and don't count. An oxide ion often moves by pushing on the next, so any O within 3 Å of it may make that move. But where the spare's own place moves no more than 1.5 Å, it's called a rearrangement, and isn't ranked among the ion's hops. A peroxide's paths were searched without spin, so a lower one on which its two holes part would be missed. A hop's barrier is r²SCAN's highest saddle over the start, with no zero-point energy or correction for images. Where it has several, those within 0.1 eV of that one were tested too, and some lower ones, as where its prefactor is large. So was every saddle at which a peroxide's bond is over 1.6 Å long, or shared with a third O, as the hybrids raise those. Its rate adds the waiting time over any of them that lengthens the wait by a quarter or more in some method. An untested one may still be the slowest. A rate is along that one way, and counts no time in any minimum but the start. A hop's end may fall further. A single hop may be undone, so these aren't the activation energies of diffusion. Climbing-image nudged elastic bands (NEBs) ran towards the likeliest neighbouring minima. A saddle was sought at each hump, and any that converged was relaxed down both sides, until saddles, or NEBs with no hump, joined the two ends, or a few rounds had run. The lowest hops found are given, with each sort of end in turn. Rates are from harmonic transition-state theory with quantum modes and no thermal expansion, times Skodje and Truhlar's tunnelling factor for a parabolic barrier. A prefactor is one saddle's rate divided by exp(−barrier/kT), so it includes the zero-point energy, which the barrier leaves out. Every method's rate has r²SCAN's prefactor, in which any other mode within 15 cm⁻¹ of zero counts as 15. The modes are the whole cell's, at the lower cutoff. Structures and charges are r²SCAN's. A way that was still unjoined after a few rounds of NEBs was dropped, unless those put it under every joined hop, in which case more were run. In, Ga and Zn count as bonded to O, F or N within 2.65, 2.35 and 2.5 Å, and to Cl within 0.35 more. Two anions are bonded within 2.1 Å, or 2.3 with Cl. A metal's count of O leaves out an added O₂. Its bond to O is broken or made if it passes that length by 0.15 Å on both sides.", "film's_making": "The film is modelled by 8 cubic, periodic and stoichiometric cells of 174 atoms, with no surface and no hydrogen of their own. A learned potential cooled each from a melt, at 10 K/ps from 1,900 to 700 K, at no pressure. r²SCAN relaxed the cells to zero pressure, though a cube keeps a shear stress of about 1 GPa, and aged them: it put a vacancy (neutral, and +2) or a proton at each O, or a hydride beside each metal atom, relaxed, undid that and relaxed again, and kept any form that was over 0.04 eV lower with no O–O or metal–metal bond. A wider search can still find lower ones. A sputtered or ALD film isn't made so, and its structure may differ.", "known_errors": "At 14 sites of seven such defects in two compositions, r²SCAN's search was repeated with about twice the starts and paths. Two, of F and Cl in an O's place, found lower starts and hadn't ended. Of the others' 14 lowest barriers, eight stayed within 0.05 eV, and six fell, by 3 to 23%, so a lower hop is often missed. Converged again in cells four times as large, in r²SCAN at the lower cutoff, 13 barriers moved by 0.06 eV (root mean square; 4% of their mean), and one of them by about 20%. Another, which moves 26 atoms, didn't converge there. At the same structures, 94 r²SCAN barriers, none of them O₂'s, differed in VASP by 0.05 eV (root mean square; 4% of their mean), and the oxide ion's by 9%. Against the RPA at the same structures, 131 barriers of F, Cl, N₂ and the oxide ion differed by 8% in r²SCAN, 4% in HSE06, 5% in DD-PBE0 and 14% in HISS (root mean squares, over their mean of 1.3 eV). But 31 of a peroxide were on average 5% under the RPA's in r²SCAN, and 28% over it in HSE06, 33% in DD-PBE0 and 55% in HISS. These defects' prefactors weren't tested, and nor was the harmonic approximation.", "lab_check": "We know of no measured barrier or rate that is surely this defect's, so these values are unchecked.", "cell": {"atoms": "Ga60 Zn12 O102", "side_Å": 12.89, "film's_density_g/cm³": 5.2}, "site": "cell 2, site 108, an O that was chosen at random, apart from its cell's others", "charges": [{"charge": "−2", "start": {"it_is": "an oxide ion", "its_anions": [{"atom": "O", "its_metals_(and_how_many_O_each_has)": "Ga at 1.84 Å (5 O), Ga at 1.86 Å (4 O), Zn at 1.97 Å (4 O)", "Bader_charge_e": -1.31}]}, "other_charges'_lowest_forms,_with_electrons_at_the_conduction_edge": {"0": {"away_Å": 5.2, "over_this_start,_with_that_move_but_no_barrier_eV": {"r²SCAN": 3.09, "HSE06": 3.64, "DD-PBE0": 4.82, "HISS": 4.68, "HSE06, relaxed": 3.68}}, "−1": {"away_Å": 0.3, "over_this_start,_with_that_move_but_no_barrier_eV": {"r²SCAN": 1.66, "HSE06": 2.06, "DD-PBE0": 2.62, "HISS": 2.51, "HSE06, relaxed": 2.07}}}, "search": "43 relaxations at neighbouring places, 32 NEBs and 29 saddles, some of which may be the same", "hops": [{"hop": "the spare oxide ion moves on", "the_spare's_place_moves,_whichever_O_takes_it,_by_Å": 1.98, "saddles_on_the_way": 3, "film's_change": {"furthest_move": "O by 1.98 Å", "move_over_0.5_Å": "6 O, 2 Zn and 5 Ga", "bonds_broken": "5 Ga–O and 4 Zn–O", "bonds_made": "5 Ga–O and 6 Zn–O"}, "saddle": {"its_unstable_mode_moves_most": "O", "moving_O's_metals": "Ga at 1.89 Å (5 O), Zn at 1.98 Å (4 O), Ga at 2.13 Å (5 O)", "atoms_within_3.5_Å_of_the_moving_O_xyz": "O 0.00 0.00 0.00; Ga -0.63 1.21 -1.31; Zn 0.37 -1.51 -1.22; Ga -0.30 1.42 1.57; Ga 2.06 -0.17 1.29; O 0.09 2.50 0.05; O 0.57 -0.06 2.47; O -0.52 -0.28 -2.60; O 2.70 -0.66 -0.41; O -2.44 1.53 -0.77; O -2.12 -1.50 1.73; Ga -0.72 -1.28 2.89; O -1.16 -2.84 -1.10; O -2.01 1.23 2.32; Ga -2.41 -2.29 0.08; O 2.39 1.64 1.70; O 1.41 -2.97 0.89; Zn -3.24 0.11 1.24", "imaginary_wavenumber_cm⁻¹": 83}, "end": {"it_is": "an oxide ion", "its_anions": [{"atom": "O", "its_metals_(and_how_many_O_each_has)": "Ga at 1.87 Å (5 O), Zn at 1.96 Å (5 O), Ga at 1.97 Å (5 O)", "Bader_charge_e": -1.32}]}, "end_over_the_start_eV": {"r²SCAN": 0.34, "HSE06": 0.4, "DD-PBE0": 0.44, "HISS": 0.54, "HSE06, relaxed": 0.4}, "barrier_eV": {"r²SCAN": 0.92, "HSE06": 0.94, "DD-PBE0": 0.95, "HISS": 1.04, "HSE06, relaxed": 0.94}, "barrier's_range_across_methods": {"eV": 0.12, "percent_of_their_mean": 12}, "zero-point_change_eV": -0.03, "rates": {"100 °C": {"prefactor_THz": 17.0, "log10_of_the_rate_per_second": {"r²SCAN": 0.8, "HSE06": 0.5, "DD-PBE0": 0.4, "HISS": -0.8, "HSE06, relaxed": 0.6}, "range_in_decades": 1.6}, "250 °C": {"prefactor_THz": 16.0, "log10_of_the_rate_per_second": {"r²SCAN": 4.3, "HSE06": 4.1, "DD-PBE0": 4.0, "HISS": 3.2, "HSE06, relaxed": 4.2}, "range_in_decades": 1.1}, "400 °C": {"prefactor_THz": 16.0, "log10_of_the_rate_per_second": {"r²SCAN": 6.3, "HSE06": 6.1, "DD-PBE0": 6.1, "HISS": 5.4, "HSE06, relaxed": 6.2}, "range_in_decades": 0.9}}, "notes": ["Much of the cell rearranges on the way, so its barrier and prefactor may depend strongly on the cell's size."]}, {"hop": "the spare oxide ion moves on", "the_spare's_place_moves,_whichever_O_takes_it,_by_Å": 4.85, "saddles_on_the_way": 3, "film's_change": {"furthest_move": "O by 2.21 Å", "move_over_0.5_Å": "12 O, 2 Zn and 4 Ga", "bonds_broken": "7 Ga–O and 4 Zn–O", "bonds_made": "5 Ga–O and 3 Zn–O"}, "saddle": {"its_unstable_mode_moves_most": "O", "moving_O's_metals": "Ga at 1.82 Å (4 O), Ga at 1.85 Å (5 O), Zn at 2.25 Å (4 O)", "atoms_within_3.5_Å_of_the_moving_O_xyz": "O 0.00 0.00 0.00; Ga 1.64 -0.01 0.78; Ga -1.49 0.94 0.56; Zn -0.94 -1.97 0.53; O -2.43 -0.85 0.02; Zn -0.40 0.98 -2.42; O -1.74 1.87 -1.05; O -0.74 1.61 2.27; O 1.52 -1.14 2.20; O 2.68 -1.13 -0.29; O 2.02 1.70 1.41; O 0.46 -3.00 -0.11; Ga 2.23 -0.78 -2.00; O 1.44 0.70 -2.81", "imaginary_wavenumber_cm⁻¹": 69}, "end": {"it_is": "an oxide ion", "its_anions": [{"atom": "O", "its_metals_(and_how_many_O_each_has)": "Ga at 1.83 Å (4 O), Ga at 1.89 Å (4 O), Zn at 1.96 Å (4 O)", "Bader_charge_e": -1.31}]}, "end_over_the_start_eV": {"r²SCAN": 0.56, "HSE06": 0.63, "DD-PBE0": 0.71, "HISS": 0.74, "HSE06, relaxed": 0.62}, "barrier_eV": {"r²SCAN": 1.41, "HSE06": 1.48, "DD-PBE0": 1.53, "HISS": 1.64, "HSE06, relaxed": 1.48}, "barrier's_range_across_methods": {"eV": 0.23, "percent_of_their_mean": 15}, "zero-point_change_eV": -0.05, "rates": {"100 °C": {"prefactor_THz": 26.0, "log10_of_the_rate_per_second": {"r²SCAN": -5.7, "HSE06": -6.5, "DD-PBE0": -7.2, "HISS": -8.8, "HSE06, relaxed": -6.5}, "range_in_decades": 3.1}, "250 °C": {"prefactor_THz": 22.0, "log10_of_the_rate_per_second": {"r²SCAN": -0.3, "HSE06": -0.9, "DD-PBE0": -1.3, "HISS": -2.5, "HSE06, relaxed": -0.9}, "range_in_decades": 2.2}, "400 °C": {"prefactor_THz": 21.0, "log10_of_the_rate_per_second": {"r²SCAN": 2.7, "HSE06": 2.3, "DD-PBE0": 1.9, "HISS": 1.0, "HSE06, relaxed": 2.3}, "range_in_decades": 1.7}}, "notes": ["Much of the cell rearranges on the way, so its barrier and prefactor may depend strongly on the cell's size."]}], "barriers_of_the_other_hops_that_were_found,_in_r²SCAN_at_the_lower_cutoff_eV": [1.73, 1.75, 2.52], "notes": ["While its hops were searched, it settled 0.12 eV under the first search's lowest form, in r²SCAN, and they start from there."]}, {"charge": "0", "start": {"it_is": "a peroxide ion", "bonds": ["O–O at 1.489 Å"], "its_anions": [{"atom": "O", "its_metals_(and_how_many_O_each_has)": "Ga at 2.00 Å (6 O), Zn at 2.32 Å (5 O)", "Bader_charge_e": -0.66}, {"atom": "O", "its_metals_(and_how_many_O_each_has)": "Ga at 1.89 Å (4 O), Ga at 1.93 Å (4 O)", "Bader_charge_e": -0.73}]}, "other_charges'_lowest_forms,_with_electrons_at_the_conduction_edge": {"−1": {"away_Å": 5.2, "over_this_start,_with_that_move_but_no_barrier_eV": {"r²SCAN": -1.43, "HSE06": -1.59, "DD-PBE0": -2.21, "HISS": -2.17, "HSE06, relaxed": -1.61}}, "−2": {"away_Å": 5.2, "over_this_start,_with_that_move_but_no_barrier_eV": {"r²SCAN": -3.09, "HSE06": -3.64, "DD-PBE0": -4.82, "HISS": -4.68, "HSE06, relaxed": -3.68}}}, "search": "36 relaxations at neighbouring places, 19 NEBs and 24 saddles, some of which may be the same", "hops": [{"hop": "the O–O bond passes to another pair of O", "saddles_on_the_way": 1, "film's_change": {"furthest_move": "O by 1.67 Å", "move_over_0.5_Å": "4 O", "bonds_broken": "3 Ga–O and 1 Zn–O", "bonds_made": "2 Ga–O"}, "saddle": {"its_unstable_mode_moves_most": "O", "bonds": ["O–O at 1.944 Å", "O–O at 1.967 Å"], "its_anions": [{"atom": "O", "its_metals_(and_how_many_O_each_has)": "Ga at 1.89 Å (4 O), Ga at 1.91 Å (5 O)", "Bader_charge_e": -1.05}, {"atom": "O", "its_metals_(and_how_many_O_each_has)": "Ga at 1.83 Å (4 O)", "Bader_charge_e": -0.65}, {"atom": "O", "its_metals_(and_how_many_O_each_has)": "Ga at 1.83 Å (4 O), Ga at 1.85 Å (4 O)", "Bader_charge_e": -1.01}], "moving_O's_metals": "Ga at 1.83 Å (4 O)", "atoms_within_3.5_Å_of_the_moving_O_xyz": "O 0.00 0.00 0.00; Ga -0.45 0.54 -1.69; O -1.06 1.55 0.50; O 1.63 -1.00 -0.44; Ga 2.27 0.54 0.30; Zn -1.16 -2.04 1.23; O 1.56 2.13 -0.29; Ga 0.45 2.34 1.35; O 1.64 0.98 1.99; O 0.39 -0.62 -2.94; O -0.31 -1.22 2.77; O -2.18 0.06 -2.16; O -2.02 -2.26 -0.48; Ga 2.04 -1.25 -2.23; Ga -2.76 1.88 -0.26; Ga 1.30 -0.40 3.15; O -0.13 1.88 -2.91", "imaginary_wavenumber_cm⁻¹": 343}, "end": {"it_is": "a peroxide ion", "bonds": ["O–O at 1.478 Å"], "its_anions": [{"atom": "O", "its_metals_(and_how_many_O_each_has)": "Ga at 1.92 Å (4 O), Ga at 1.96 Å (5 O)", "Bader_charge_e": -0.74}, {"atom": "O", "its_metals_(and_how_many_O_each_has)": "Ga at 1.90 Å (5 O)", "Bader_charge_e": -0.67}]}, "end_over_the_start_eV": {"r²SCAN": 0.21, "HSE06": 0.16, "DD-PBE0": 0.12, "HISS": 0.06, "HSE06, relaxed": 0.16}, "barrier_eV": {"r²SCAN": 1.26, "HSE06": 1.65, "DD-PBE0": 1.77, "HISS": 1.94, "HSE06, relaxed": 1.64}, "barrier's_range_across_methods": {"eV": 0.68, "percent_of_their_mean": 41}, "zero-point_change_eV": -0.01, "rates": {"100 °C": {"prefactor_THz": 4.1, "log10_of_the_rate_per_second": {"r²SCAN": -4.5, "HSE06": -9.6, "DD-PBE0": -11.3, "HISS": -13.6, "HSE06, relaxed": -9.5}, "range_in_decades": 9.2}, "250 °C": {"prefactor_THz": 3.9, "log10_of_the_rate_per_second": {"r²SCAN": 0.4, "HSE06": -3.3, "DD-PBE0": -4.4, "HISS": -6.1, "HSE06, relaxed": -3.2}, "range_in_decades": 6.5}, "400 °C": {"prefactor_THz": 3.8, "log10_of_the_rate_per_second": {"r²SCAN": 3.1, "HSE06": 0.3, "DD-PBE0": -0.7, "HISS": -2.0, "HSE06, relaxed": 0.3}, "range_in_decades": 5.1}}}], "barriers_of_the_other_hops_that_were_found,_in_r²SCAN_at_the_lower_cutoff_eV": [1.29, 1.32, 1.78, 1.87, 2.01], "notes": ["In r²SCAN, HSE06, DD-PBE0, HISS and relaxed HSE06, another charge's lowest form lies under the top of every hop that was found, so it may sooner change its charge in a film that has free electrons. Doing so in place may take more."]}], "note_on_the_runs": "A run of rough relaxations has up to four, with the time of all and the steps of the longest.", "run_times": ["rough r²SCAN relaxations of a search, in our DFT code, 21 runs (175 atoms): 303 to 1,627 s each on 4 vCPUs (AMD EPYC, AMD EPYC 9755, Intel Xeon).", "rough r²SCAN bands, with their saddles and descents, in our DFT code, 51 runs (175 atoms): 312 to 4,656 s each on 4 vCPUs (AMD EPYC, AMD EPYC 9755, Intel Xeon).", "r²SCAN saddle search and single point, in our DFT code, 3 runs (175 atoms): 333 to 533 s each on 8 vCPUs (AMD EPYC 9755).", "single points in HSE06, DD-PBE0, HISS, with the search for lower states, in our DFT code, 6 runs (175 atoms): 38 to 60 s each on one H100.", "HSE06 saddle search and single point, in our DFT code, 3 runs (175 atoms): 28 to 30 s each on one H100.", "r²SCAN relaxation and single point, in our DFT code, 3 runs (175 atoms): 210 to 259 s each on 8 vCPUs (AMD EPYC, AMD EPYC 9755).", "HSE06 relaxation and single point, in our DFT code, 3 runs (175 atoms): 25 to 30 s each on one H100.", "the whole cell's rough r²SCAN force constants, by finite differences, in our DFT code, 5 runs (175 atoms): 166 to 194 s each on one H100."]}